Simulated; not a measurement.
{"series": "Adsorption of the hydrogen halides on Si(111), with one H on each top Si atom", "what_changes": "the halogen", "about": "These values are gathered from the members' own records, and the series may have further members that aren't given here. A pair of members is compared in the methods that have both. The methods disagree on it if two put it in opposite orders, each by more than any stated margin, and it's otherwise too close to tell if one is within that margin. Signs are counted likewise. A percentage is null where the mean size is within the margin. Agreement between methods doesn't show that they're right.", "quantities": [{"quantity": "adsorption energy, in eV", "methods_and_checks": ["Plane-wave PAW DFT, with one adsorbate in a periodic slab's cell. A learned potential proposed the poses, r²SCAN+rVV10 relaxed the best, and the other functionals took its lowest structure, which they relaxed again on metals and left as it was elsewhere, so another form may be lower in them. Each value is for the lowest structure found in which the adsorbate stays whole, counted from the clean slab and the free adsorbate, and is negative for binding. A member that reacted in every start, or in effect in its lowest structure, is missing. Reactions weren't searched for and no barrier was calculated, so a member with no remark on a lower product may be only metastable too. Members can also differ in their cell, as each one's coverage shows, and unlike surfaces in their slab's thickness and in how fully they're ended."], "members": [{"member": "HF", "note": "0.9 per nm²; no bond to the surface; its class is unchecked against measurements", "r²SCAN+rVV10": -0.14, "rev-vdW-DF2": -0.13, "RPBE-D3": -0.11, "HSE06-D3": -0.13, "ωB97M-V": -0.11}, {"member": "HCl", "note": "0.9 per nm²; no bond to the surface; its class is unchecked against measurements", "r²SCAN+rVV10": -0.12, "rev-vdW-DF2": -0.13, "RPBE-D3": -0.14, "HSE06-D3": -0.17, "ωB97M-V": -0.12}, {"member": "HBr", "note": "0.9 per nm²; no bond to the surface; its class is unchecked against measurements", "r²SCAN+rVV10": -0.13, "rev-vdW-DF2": -0.14, "RPBE-D3": -0.15, "HSE06-D3": -0.2, "ωB97M-V": -0.13}, {"member": "HI", "note": "0.9 per nm²; no bond to the surface; its class is unchecked against measurements", "r²SCAN+rVV10": -0.13, "rev-vdW-DF2": -0.15, "RPBE-D3": -0.16, "HSE06-D3": -0.23, "ωB97M-V": -0.15}], "agreement": {"margin": 0.05, "all methods": {"on_each_member's_sign": {"agree": 4, "disagree": 0}, "on_each_pair's_order": {"agree": 0, "disagree": 0, "too_close_to_tell": 6}}, "rev-vdW-DF2 against r²SCAN+rVV10": {"on_each_member's_sign": {"agree": 4, "disagree": 0}, "on_each_pair's_order": {"agree": 0, "disagree": 0, "too_close_to_tell": 6}, "mean_difference": -0.0075, "mean_absolute_difference_as_percent_of_the_mean_size": 9.6, "mean_absolute_difference_in_changes_between_members_as_percent_of_their_mean_size": null}, "RPBE-D3 against r²SCAN+rVV10": {"on_each_member's_sign": {"agree": 4, "disagree": 0}, "on_each_pair's_order": {"agree": 0, "disagree": 0, "too_close_to_tell": 6}, "mean_difference": -0.01, "mean_absolute_difference_as_percent_of_the_mean_size": 19.2, "mean_absolute_difference_in_changes_between_members_as_percent_of_their_mean_size": null}, "HSE06-D3 against r²SCAN+rVV10": {"on_each_member's_sign": {"agree": 4, "disagree": 0}, "on_each_pair's_order": {"agree": 0, "disagree": 0, "too_close_to_tell": 6}, "mean_difference": -0.0525, "mean_absolute_difference_as_percent_of_the_mean_size": 44.2, "mean_absolute_difference_in_changes_between_members_as_percent_of_their_mean_size": null}, "ωB97M-V against r²SCAN+rVV10": {"on_each_member's_sign": {"agree": 4, "disagree": 0}, "on_each_pair's_order": {"agree": 0, "disagree": 0, "too_close_to_tell": 6}, "mean_difference": 0.0025, "mean_absolute_difference_as_percent_of_the_mean_size": 9.6, "mean_absolute_difference_in_changes_between_members_as_percent_of_their_mean_size": null}}}]}